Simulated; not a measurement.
{"formula": "RaPbSi2O6", "space_group": "Cmcm", "property": "band gap", "method": {"name": "HSE06, without phonons or spin–orbit coupling, but for the values that name the coupling", "program": "dft", "known_error": "In our tests on 56 compounds of Tl, Pb or Bi, HSE06 without spin–orbit coupling missed the measured gap by 0.5 eV on average, and was usually too wide."}, "notes": ["HSE06's band edges were sought on its k-mesh, at points where the ground state's bands lie at or near their edges, and where its own levels pointed to a narrower gap. So a place that symmetry doesn't fix is usually taken from those bands, and is only rough.", "The change that spin–orbit coupling makes to the gap is from HSE06 made self-consistent with it.", "In our tests on 16 gaps under 4 eV, HSE06 with the coupling was 0.2 eV narrower than measured on average, and it can be 1 eV narrower in an ionic crystal.", "Coordinates of k are in the reciprocal axes of the conventional cell.", "The remaining notes are on the crystal's structure and ground state.", "Nearly all the compounds of Ra from which the hull is built are copies of like elements' compounds, so a missing competing phase is likelier than usual."], "structure": {"cell": {"a": 5.562, "b": 15.816, "c": 7.363}, "sites": [["Ra", "4c", 0, 0.2813, 0.25], ["Pb", "4c", 0, 0.5735, 0.25], ["Si", "8f", 0, 0.102, 0.5301], ["O", "4a", 0, 0, 0], ["O", "4c", 0, 0.8791, 0.25], ["O", "16h", 0.241, 0.1443, 0.05]], "relaxed_in": "r²SCAN", "starting_structure": "a guess, made by putting other elements into another crystal's structure, with its cell estimated from like compounds, by learned potentials and a fit to DFT's volumes"}, "values": {"band_gap_eV": 5.07, "gap_type": "indirect", "valence_top_at": "zone-boundary point k = (0.5, 0.5, 0)", "conduction_bottom_at": "near k = (0, 1, 0.24)", "least_direct_gap_eV": 5.52, "least_direct_gap_at": "near k = (0, 1, 0.33)", "band_gap_with_spin_orbit_eV": 4.87, "least_direct_gap_with_spin_orbit_eV": 5.27}, "ground_state": {"method": "r²SCAN", "program": "dft", "energy_above_hull_meV_per_atom": 0, "band_gap_eV": 4.33, "band_gap_with_spin_orbit_eV": 4.13, "magnetic_order": "none"}, "run_times": {"this_property": ["HSE06 single point with band energies, 2 runs (20 atoms, bands at 4 k-points): 31 s (3×3×3 k-mesh) and 39 s (36 k-points) on 32 vCPUs (Intel Xeon).", "HSE06+SOC single point with band energies (20 atoms, 3×3×3 k-mesh, bands at 4 k-points): 26 min on 32 vCPUs (Intel Xeon).", "Together these used 14 vCPU-hours."]}}